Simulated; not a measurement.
{"material": "P6₃/mmc MoTe₂(0001) on I4₁/a NbO₂(100)", "family": "junctions of semiconductors and insulators", "design": {"substrate": "NbO2", "film": "MoTe2", "fit": 1}, "method": "One abrupt interface between two stoichiometric slabs in vacuum, at 0 K, with the film strained to the substrate. Indices are on the axes of each space group's standard setting. Each crystal was relaxed beforehand in r²SCAN+rVV10 in VASP. The learned potential PET-MAD ranked its faces and endings, and with D3 chose the arrangement, and but for magnetic metals and some other magnets set the film's thinning and inner displacements and each slab's far face, which DFT holds as they are. r²SCAN+rVV10 in our DFT code (PAW, 480 eV, dipole correction) relaxed up to 6 Å on each side of the interface, and the same atoms of each slab alone, for up to three pairs of endings. The values are those of the pair with the highest work of separation less the cost of its two cuts, which is the potential's less what the bare slabs gain in DFT. Band edges are those of the unstrained bulk crystals in HSE06, plus any spin–orbit shift from r²SCAN in VASP, lined up by the atoms' potentials in each slab's middle, and followed to the interface along any field there.", "check_against_measurements": {"summary": "The valence offsets were compared with published measurements on 103 pairs, whatever face was measured, and the conduction offsets on 40, many of them derived from measured gaps. They were 0.91 and 0.93 eV off (root mean square). Half of the valence offsets were within 0.38 eV, but 19 missed by over 1 eV, and the worst by 3.9 eV. Sorted afterwards, those with a face that is said to be made neutral by a partly filled plane, or with a warning of a field, did no better than predicting no change, and those with a gap of over 6 eV were about 1.2 eV off. The work and the dipole are unchecked. About a fifth of the library was added after this comparison: most of its magnets, ordered alloys and semimetals, every crystal of over 24 atoms, and those with Pr, Nd or a noble gas.", "properties": {"valence offset": {"bar": "missed, with a mean error in a change of 0.92 eV, against a bar of 0.35 and 1.76 for predicting no change", "least_change_taken_as_resolved": "0.95 eV"}, "conduction offset": {"bar": "missed, with a mean error in a change of 0.70 eV, against a bar of 0.35 and 1.42 for predicting no change", "least_change_taken_as_resolved": "0.95 eV"}}}, "known_limit": "Our DFT code often warns that a k-mesh, which is shifted off Γ, lacks the crystal's symmetry. For 107 bulk crystals with that warning, the HSE06 gaps were within 0.1 eV of VASP's. Its effect on the slabs is untested.", "warnings": ["Only those faces of NbO₂ that have small cells were tried, so it may have one of lower energy.", "Nothing tests how far the two crystals would react in time, or whether this interface could be grown. Other faces, endings or oxygen contents can give very different values."], "caution": "Some of these results are doubtful; see the notes after them.", "substrate": {"formula": "NbO2", "space_group": "I4_1/a", "lattice_lengths_A": [13.685, 13.685, 5.986], "face": "(100)", "cells_in_the_ending": 1, "outer_planes_before_relaxing": "O₄, Nb₈O₈ at 1.5 Å, O₄ at 3.0 Å", "on_the_relaxed_bare_face": "each element's outermost atom lies at a depth of 0.0 Å for O and 1.1 Å for Nb", "hse06_gap_eV": 1.52, "r2scan_rvv10_gap_without_spin_orbit_coupling_eV": 0.72, "spin_orbit_coupling_included": true, "bare_ionisation_energy_eV": 4.9, "bare_electron_affinity_eV": 3.38}, "film": {"formula": "MoTe2", "space_group": "P6_3/mmc", "lattice_lengths_A": [3.546, 3.546, 14.239], "face": "(0001)", "cells_in_the_ending": 1, "outer_planes_before_relaxing": "Te, Mo at 1.8 Å", "on_the_relaxed_bare_face": "each element's outermost atom lies at a depth of 0.0 Å for Te and 1.8 Å for Mo", "note": "The lattice lengths are the unstrained crystal's, and the bare levels the strained film's.", "hse06_gap_eV": 1.21, "r2scan_rvv10_gap_without_spin_orbit_coupling_eV": 0.9, "spin_orbit_coupling_included": true, "bare_ionisation_energy_eV": 5.02, "bare_electron_affinity_eV": 3.81}, "fit": "8 cells of MoTe₂(0001) on 1 of NbO₂(100), with [1-100] along [001], in 81.9 Å² and 288 atoms; the film is strained by −2.5% and −3.5% in the plane and +2.6% along its normal", "values": {"valence_offset_eV": 0.22, "conduction_offset_eV": -0.09, "work_of_separation_J_per_m2": 0.35, "shortest_distance_across_A": 3.26, "interface_dipole_eV": 0.34, "alignment": "between types I and II, as the two conduction edges are nearly level"}, "standard_errors": {"valence_offset_eV": 0.01, "conduction_offset_eV": 0.01, "interface_dipole_eV": 0.01, "shortest_distance_across_A": 0.01}, "definitions": {"valence_offset_eV": "The film's valence edge less the substrate's.", "conduction_offset_eV": "The film's conduction edge less the substrate's.", "work_of_separation_J_per_m2": "The energy to part the interface into two relaxed slabs, with the film still strained.", "shortest_distance_across_A": "The shortest distance between an atom of the substrate and one of the film.", "interface_dipole_eV": "How far joining raises the film's levels against the substrate's, from where a common vacuum level puts them.", "standard_errors": "Rough allowances for tied endings, a field in a slab, charge in r²SCAN's bands or a semimetal's gap on the k-mesh. They aren't statistical, and leave out the method's own error."}, "search": ["the learned potential PET-MAD, with D3's dispersion, relaxed 32 placings of 2 pairs of endings, and has a work of separation of 0.30 J/m² for this one", "NbO₂ ends, before relaxing and in one cell of its face, in O₄, Nb₈O₈ at 1.5 Å, O₄ at 3.0 Å", "MoTe₂ ends, before relaxing and in one cell of its face, in Te, Mo at 1.8 Å"], "other_endings": ["in the same DFT with NbO₂ ending in another arrangement of the same planes, which ranks 0.02 J/m² behind: valence offset +0.24 eV, conduction offset −0.07 eV, dipole +0.37 eV and work of separation 0.35 J/m², with a bare ionisation energy of 4.89 eV for NbO₂ and Te–O nearest across (its joined cell's furthest atom, of O, moved 0.25 Å; less sure, for next to no gap in the joined cell and states deep in a bare slab's gap)", "another pair of endings ties with the first, in this ranking or in the potential's alone, so its values could have come first"], "bonding": "shortest distance across 3.26 Å (Te–O, the film's atom first); contacts within 1.17 times their covalent radii and 0.7 Å of both atoms' shortest: none", "structure": {"cell_A": [[5.986, 0.0, 0.0], [0.0, 13.685, 0.0], [0.0, 0.0, 69.12]], "symbols": "O O O O Nb Nb O O Nb Nb O O Nb Nb O O O O Nb Nb O O O O O O O O Nb Nb O O O O Nb Nb O O Nb Nb O O Nb Nb O O O O O O O O Nb Nb O O Nb Nb O O Nb Nb O O O O Nb Nb O O O O O O O O Nb Nb O O O O Nb Nb O O Nb Nb O O Nb Nb O O O O O O O O Nb Nb Nb Nb O O O O Nb Nb O O O O Nb Nb O O O O O O O O Nb Nb O O O O Nb Nb O O Nb Nb O O Nb Nb O O O O O O O O Nb Nb O O Nb Nb O O Nb Nb O O O O Nb Nb O O O O O O O O Nb Nb O O O O Nb Nb O O Nb Nb O O Nb Nb O O O O Te Mo Te Te Mo Te Te Mo Te Te Mo Te Te Mo Te Te Mo Te Te Mo Te Te Mo Te Te Mo Te Te Mo Te Te Mo Te Te Mo Te Te Mo Te Te Mo Te Te Mo Te Te Mo Te Te Mo Te Te Mo Te Te Mo Te Te Mo Te Te Mo Te Te Mo Te Te Mo Te Te Mo Te Te Mo Te Te Mo Te Te Mo Te Te Mo Te Te Mo Te Te Mo Te Te Mo Te Te Mo Te", "substrate_atoms": 192, "positions_from_the_learned_potential_A": [[5.25, 8.52, 7.26], [5.23, 1.68, 7.26], [2.24, 8.53, 7.29], [2.25, 1.69, 7.29], [5.43, 11.94, 8.78], [5.05, 5.1, 8.78], [3.69, 13.24, 8.43], [0.79, 6.4, 8.43], [0.74, 8.35, 8.47], [3.75, 1.51, 8.48], [0.77, 3.79, 8.47], [3.71, 10.64, 8.47], [3.75, 8.68, 8.42], [0.73, 1.84, 8.42], [3.69, 3.66, 8.38], [0.8, 10.5, 8.38], [0.8, 13.36, 8.33], [3.69, 6.52, 8.33], [2.39, 5.1, 8.95], [2.1, 11.94, 8.96], [2.24, 8.53, 9.89], [2.24, 1.68, 9.89], [5.23, 8.52, 9.88], [5.24, 1.67, 9.88], [4.97, 12.09, 10.56], [5.51, 5.25, 10.57], [2.31, 12.0, 10.77], [2.18, 5.16, 10.77], [2.05, 1.79, 11.93], [2.44, 8.63, 11.93], [3.7, 7.06, 11.96], [0.79, 0.22, 11.95], [0.73, 3.3, 11.98], [3.75, 10.14, 11.98], [0.54, 11.92, 11.98], [3.94, 5.08, 11.98], [3.75, 3.12, 11.91], [0.73, 9.96, 11.91], [3.86, 12.21, 12.17], [0.64, 5.37, 12.18], [0.78, 7.3, 11.99], [3.7, 0.45, 11.98], [5.1, 8.6, 12.15], [5.37, 1.76, 12.15], [2.25, 11.97, 13.41], [2.24, 5.13, 13.41], [5.19, 11.98, 13.57], [5.29, 5.13, 13.57], [2.3, 1.71, 13.92], [2.19, 8.55, 13.92], [5.23, 1.71, 14.08], [5.25, 8.56, 14.08], [2.42, 5.13, 15.32], [2.07, 11.97, 15.32], [0.73, 6.49, 15.45], [3.76, 13.33, 15.45], [3.59, 1.56, 15.45], [0.9, 8.4, 15.45], [3.75, 10.6, 15.45], [0.74, 3.75, 15.45], [0.93, 1.84, 15.46], [3.56, 8.68, 15.46], [0.7, 10.44, 15.46], [3.79, 3.6, 15.46], [3.81, 6.67, 15.46], [0.68, 13.52, 15.46], [5.39, 11.97, 15.6], [5.08, 5.13, 15.6], [5.22, 1.72, 16.81], [5.25, 8.56, 16.81], [2.31, 1.71, 17.0], [2.18, 8.55, 17.0], [2.18, 5.14, 17.34], [2.31, 11.98, 17.34], [5.25, 5.13, 17.52], [5.22, 11.97, 17.52], [5.08, 8.56, 18.73], [5.39, 1.72, 18.73], [0.68, 0.17, 18.87], [3.81, 7.01, 18.87], [3.79, 10.09, 18.88], [0.7, 3.25, 18.88], [3.56, 5.0, 18.88], [0.93, 11.84, 18.88], [0.74, 9.93, 18.88], [3.75, 3.09, 18.88], [0.9, 5.28, 18.88], [3.59, 12.12, 18.88], [3.76, 0.36, 18.88], [0.73, 7.2, 18.88], [2.07, 1.71, 19.01], [2.42, 8.55, 19.01], [5.25, 5.13, 20.26], [5.23, 11.97, 20.26], [2.19, 5.13, 20.41], [2.3, 11.98, 20.41], [5.29, 8.55, 20.76], [5.19, 1.71, 20.76], [2.24, 8.56, 20.92], [2.25, 1.71, 20.92], [5.42, 11.97, 22.17], [5.06, 5.13, 22.17], [0.59, 8.4, 22.29], [3.89, 1.56, 22.29], [3.73, 13.33, 22.29], [0.76, 6.49, 22.29], [0.76, 3.75, 22.29], [3.73, 10.6, 22.29], [3.92, 8.68, 22.3], [0.57, 1.84, 22.3], [3.69, 3.6, 22.3], [0.8, 10.44, 22.3], [0.81, 13.52, 22.3], [3.68, 6.67, 22.3], [2.4, 5.13, 22.45], [2.09, 11.97, 22.45], [2.23, 8.56, 23.65], [2.26, 1.72, 23.65], [5.3, 8.55, 23.84], [5.17, 1.71, 23.84], [5.17, 11.98, 24.18], [5.3, 5.14, 24.18], [2.26, 11.97, 24.37], [2.23, 5.13, 24.37], [2.09, 1.72, 25.57], [2.4, 8.56, 25.57], [3.68, 7.01, 25.71], [0.81, 0.17, 25.71], [0.8, 3.25, 25.72], [3.69, 10.09, 25.72], [0.57, 11.84, 25.72], [3.92, 5.0, 25.72], [3.73, 3.09, 25.72], [0.76, 9.93, 25.72], [3.89, 12.12, 25.73], [0.59, 5.28, 25.73], [0.76, 7.2, 25.73], [3.73, 0.36, 25.73], [5.06, 8.55, 25.85], [5.42, 1.71, 25.85], [2.25, 11.97, 27.1], [2.24, 5.13, 27.1], [5.19, 11.98, 27.26], [5.29, 5.13, 27.26], [2.3, 1.71, 27.6], [2.19, 8.55, 27.6], [5.23, 1.71, 27.76], [5.25, 8.56, 27.76], [2.38, 5.1, 29.03], [2.12, 11.95, 29.03], [0.72, 6.43, 29.21], [3.77, 13.28, 29.22], [3.59, 1.54, 29.09], [0.89, 8.37, 29.06], [3.74, 10.59, 29.24], [0.74, 3.75, 29.26], [0.95, 1.8, 29.13], [3.54, 8.64, 29.14], [0.75, 10.41, 29.21], [3.76, 3.56, 29.23], [3.77, 6.65, 29.2], [0.7, 13.5, 29.21], [5.43, 11.93, 29.23], [5.04, 5.09, 29.23], [5.24, 1.69, 30.52], [5.26, 8.53, 30.47], [2.35, 1.66, 30.7], [2.08, 8.49, 30.67], [2.29, 5.18, 31.25], [2.25, 11.99, 31.25], [5.21, 5.18, 31.26], [5.21, 11.98, 31.25], [5.11, 8.57, 32.29], [5.38, 1.73, 32.34], [0.7, 0.24, 32.79], [3.8, 7.13, 32.86], [3.8, 10.01, 32.83], [0.69, 3.25, 32.68], [3.75, 5.0, 32.75], [0.77, 11.84, 32.67], [0.71, 9.87, 32.73], [3.76, 3.03, 32.79], [0.78, 5.32, 32.59], [3.74, 12.16, 32.68], [3.76, 0.43, 32.79], [0.71, 7.29, 32.78], [2.06, 1.73, 32.56], [2.42, 8.57, 32.51], [5.28, 5.16, 33.84], [5.24, 11.98, 33.84], [2.23, 5.15, 33.85], [2.25, 11.97, 33.86], [2.78, 12.7, 61.86], [3.78, 10.99, 60.03], [2.78, 12.7, 58.19], [3.78, 10.99, 54.66], [2.78, 12.7, 52.82], [3.78, 10.99, 50.98], [2.78, 12.7, 47.35], [3.78, 10.99, 45.51], [2.78, 12.7, 43.68], [3.78, 11.01, 40.13], [2.8, 12.75, 38.31], [3.79, 10.99, 36.53], [2.78, 2.43, 61.86], [3.78, 0.72, 60.03], [2.78, 2.43, 58.19], [3.78, 0.73, 54.66], [2.78, 2.44, 52.82], [3.78, 0.73, 50.98], [2.78, 2.44, 47.35], [3.78, 0.73, 45.51], [2.78, 2.44, 43.68], [3.8, 0.77, 40.13], [2.76, 2.43, 38.28], [3.79, 0.75, 36.41], [5.77, 0.72, 61.86], [0.79, 12.7, 60.03], [5.77, 0.72, 58.19], [0.79, 12.7, 54.66], [5.77, 0.73, 52.82], [0.79, 12.7, 50.98], [5.78, 0.73, 47.35], [0.79, 12.7, 45.51], [5.78, 0.73, 43.68], [0.79, 12.74, 40.12], [5.77, 0.79, 38.28], [0.79, 12.73, 36.53], [2.78, 5.86, 61.86], [3.78, 4.14, 60.03], [2.78, 5.85, 58.19], [3.78, 4.15, 54.66], [2.78, 5.86, 52.82], [3.78, 4.15, 50.98], [2.78, 5.86, 47.35], [3.78, 4.15, 45.51], [2.78, 5.86, 43.68], [3.79, 4.15, 40.1], [2.8, 5.91, 38.31], [3.78, 4.16, 36.52], [5.77, 4.14, 61.86], [0.79, 2.43, 60.03], [5.77, 4.14, 58.19], [0.79, 2.44, 54.66], [5.77, 4.15, 52.82], [0.79, 2.44, 50.98], [5.78, 4.15, 47.35], [0.79, 2.44, 45.51], [5.78, 4.15, 43.68], [0.81, 2.46, 40.14], [5.8, 4.14, 38.29], [0.8, 2.45, 36.37], [2.78, 9.28, 61.86], [3.78, 7.57, 60.03], [2.78, 9.28, 58.19], [3.78, 7.57, 54.66], [2.78, 9.28, 52.82], [3.78, 7.57, 50.98], [2.78, 9.28, 47.35], [3.78, 7.57, 45.51], [2.78, 9.28, 43.68], [3.8, 7.59, 40.15], [2.77, 9.28, 38.31], [3.79, 7.61, 36.42], [5.77, 7.57, 61.86], [0.79, 5.86, 60.03], [5.77, 7.57, 58.19], [0.79, 5.86, 54.66], [5.77, 7.57, 52.82], [0.79, 5.86, 50.98], [5.78, 7.57, 47.35], [0.79, 5.86, 45.51], [5.78, 7.57, 43.68], [0.78, 5.89, 40.11], [5.77, 7.63, 38.3], [0.79, 5.91, 36.53], [5.77, 10.99, 61.86], [0.79, 9.28, 60.03], [5.77, 10.99, 58.19], [0.79, 9.28, 54.66], [5.77, 10.99, 52.82], [0.79, 9.28, 50.98], [5.78, 10.99, 47.35], [0.79, 9.28, 45.51], [5.78, 10.99, 43.68], [0.8, 9.3, 40.16], [5.79, 10.98, 38.32], [0.81, 9.3, 36.42]], "relaxed_positions_A": [[5.25, 8.52, 7.26], [5.23, 1.68, 7.26], [2.24, 8.53, 7.29], [2.25, 1.69, 7.29], [5.43, 11.94, 8.78], [5.05, 5.1, 8.78], [3.69, 13.24, 8.43], [0.79, 6.4, 8.43], [0.74, 8.35, 8.47], [3.75, 1.51, 8.48], [0.77, 3.79, 8.47], [3.71, 10.64, 8.47], [3.75, 8.68, 8.42], [0.73, 1.84, 8.42], [3.69, 3.66, 8.38], [0.8, 10.5, 8.38], [0.8, 13.36, 8.33], [3.69, 6.52, 8.33], [2.39, 5.1, 8.95], [2.1, 11.94, 8.96], [2.24, 8.53, 9.89], [2.24, 1.68, 9.89], [5.23, 8.52, 9.88], [5.24, 1.67, 9.88], [4.97, 12.09, 10.56], [5.51, 5.25, 10.57], [2.31, 12.0, 10.77], [2.18, 5.16, 10.77], [2.05, 1.79, 11.93], [2.44, 8.63, 11.93], [3.7, 7.06, 11.96], [0.79, 0.22, 11.95], [0.73, 3.3, 11.98], [3.75, 10.14, 11.98], [0.54, 11.92, 11.98], [3.94, 5.08, 11.98], [3.75, 3.12, 11.91], [0.73, 9.96, 11.91], [3.86, 12.21, 12.17], [0.64, 5.37, 12.18], [0.78, 7.3, 11.99], [3.7, 0.45, 11.98], [5.1, 8.6, 12.15], [5.37, 1.76, 12.15], [2.25, 11.97, 13.41], [2.24, 5.13, 13.41], [5.19, 11.98, 13.57], [5.29, 5.13, 13.57], [2.3, 1.71, 13.92], [2.19, 8.55, 13.92], [5.23, 1.71, 14.08], [5.25, 8.56, 14.08], [2.42, 5.13, 15.32], [2.07, 11.97, 15.32], [0.73, 6.49, 15.45], [3.76, 13.33, 15.45], [3.59, 1.56, 15.45], [0.9, 8.4, 15.45], [3.75, 10.6, 15.45], [0.74, 3.75, 15.45], [0.93, 1.84, 15.46], [3.56, 8.68, 15.46], [0.7, 10.44, 15.46], [3.79, 3.6, 15.46], [3.81, 6.67, 15.46], [0.68, 13.52, 15.46], [5.39, 11.97, 15.6], [5.08, 5.13, 15.6], [5.22, 1.72, 16.81], [5.25, 8.56, 16.81], [2.31, 1.71, 17.0], [2.18, 8.55, 17.0], [2.18, 5.14, 17.34], [2.31, 11.98, 17.34], [5.25, 5.13, 17.52], [5.22, 11.97, 17.52], [5.08, 8.56, 18.73], [5.39, 1.72, 18.73], [0.68, 0.17, 18.87], [3.81, 7.01, 18.87], [3.79, 10.09, 18.88], [0.7, 3.25, 18.88], [3.56, 5.0, 18.88], [0.93, 11.84, 18.88], [0.74, 9.93, 18.88], [3.75, 3.09, 18.88], [0.9, 5.28, 18.88], [3.59, 12.12, 18.88], [3.76, 0.36, 18.88], [0.73, 7.2, 18.88], [2.07, 1.71, 19.01], [2.42, 8.55, 19.01], [5.25, 5.13, 20.26], [5.23, 11.97, 20.26], [2.19, 5.13, 20.41], [2.3, 11.98, 20.41], [5.29, 8.55, 20.76], [5.19, 1.71, 20.76], [2.24, 8.56, 20.92], [2.25, 1.71, 20.92], [5.42, 11.97, 22.17], [5.06, 5.13, 22.17], [0.59, 8.4, 22.29], [3.89, 1.56, 22.29], [3.73, 13.33, 22.29], [0.76, 6.49, 22.29], [0.76, 3.75, 22.29], [3.73, 10.6, 22.29], [3.92, 8.68, 22.3], [0.57, 1.84, 22.3], [3.69, 3.6, 22.3], [0.8, 10.44, 22.3], [0.81, 13.52, 22.3], [3.68, 6.67, 22.3], [2.4, 5.13, 22.45], [2.09, 11.97, 22.45], [2.23, 8.56, 23.65], [2.26, 1.72, 23.65], [5.3, 8.55, 23.84], [5.17, 1.71, 23.84], [5.17, 11.98, 24.18], [5.3, 5.14, 24.18], [2.26, 11.97, 24.37], [2.23, 5.13, 24.37], [2.09, 1.72, 25.57], [2.4, 8.56, 25.57], [3.68, 7.01, 25.71], [0.81, 0.17, 25.71], [0.8, 3.25, 25.72], [3.69, 10.09, 25.72], [0.57, 11.84, 25.72], [3.92, 5.0, 25.72], [3.73, 3.09, 25.72], [0.76, 9.93, 25.72], [3.89, 12.12, 25.73], [0.59, 5.28, 25.73], [0.76, 7.2, 25.73], [3.73, 0.36, 25.73], [5.06, 8.55, 25.85], [5.42, 1.71, 25.85], [2.25, 11.97, 27.1], [2.24, 5.13, 27.1], [5.19, 11.98, 27.26], [5.29, 5.13, 27.26], [2.3, 1.71, 27.6], [2.19, 8.55, 27.6], [5.23, 1.71, 27.76], [5.25, 8.56, 27.76], [2.37, 5.12, 29.05], [2.12, 11.97, 29.05], [0.73, 6.48, 29.22], [3.76, 13.32, 29.22], [3.58, 1.58, 29.12], [0.9, 8.42, 29.11], [3.76, 10.61, 29.21], [0.73, 3.77, 29.22], [0.93, 1.82, 29.09], [3.56, 8.66, 29.09], [0.71, 10.43, 29.24], [3.79, 3.59, 29.23], [3.78, 6.67, 29.19], [0.71, 13.51, 29.19], [5.42, 11.96, 29.25], [5.06, 5.12, 29.26], [5.26, 1.7, 30.52], [5.21, 8.55, 30.51], [2.24, 1.69, 30.67], [2.24, 8.54, 30.67], [2.3, 5.15, 31.25], [2.21, 11.98, 31.27], [5.25, 5.16, 31.28], [5.24, 11.99, 31.28], [5.1, 8.56, 32.34], [5.37, 1.72, 32.35], [0.71, 0.25, 32.79], [3.76, 7.09, 32.77], [3.76, 10.03, 32.77], [0.71, 3.21, 32.71], [3.83, 5.0, 32.8], [0.73, 11.84, 32.78], [0.73, 9.86, 32.75], [3.73, 3.02, 32.78], [0.86, 5.29, 32.63], [3.7, 12.14, 32.65], [3.74, 0.42, 32.76], [0.72, 7.27, 32.77], [2.07, 1.73, 32.55], [2.4, 8.56, 32.54], [5.33, 5.14, 33.88], [5.19, 11.98, 33.87], [2.27, 5.14, 33.88], [2.25, 11.97, 33.89], [2.77, 12.74, 62.06], [3.77, 11.03, 60.23], [2.77, 12.74, 58.39], [3.77, 11.03, 54.86], [2.77, 12.74, 53.02], [3.77, 11.03, 51.19], [2.77, 12.74, 47.55], [3.77, 11.03, 45.72], [2.77, 12.74, 43.88], [3.77, 11.03, 40.35], [2.78, 12.75, 38.51], [3.77, 11.03, 36.69], [2.77, 2.47, 62.06], [3.77, 0.76, 60.23], [2.77, 2.47, 58.39], [3.77, 0.77, 54.86], [2.77, 2.48, 53.02], [3.77, 0.77, 51.19], [2.77, 2.48, 47.55], [3.77, 0.77, 45.72], [2.77, 2.48, 43.88], [3.77, 0.77, 40.35], [2.76, 2.47, 38.51], [3.77, 0.77, 36.67], [5.76, 0.76, 62.06], [0.77, 12.74, 60.23], [5.76, 0.76, 58.39], [0.78, 12.74, 54.86], [5.76, 0.77, 53.02], [0.78, 12.74, 51.19], [5.76, 0.77, 47.55], [0.78, 12.74, 45.72], [5.76, 0.77, 43.88], [0.78, 12.75, 40.34], [5.76, 0.79, 38.51], [0.78, 12.76, 36.7], [2.77, 5.9, 62.06], [3.77, 4.19, 60.23], [2.77, 5.9, 58.39], [3.77, 4.19, 54.86], [2.77, 5.9, 53.02], [3.77, 4.19, 51.19], [2.77, 5.9, 47.55], [3.77, 4.19, 45.72], [2.77, 5.9, 43.88], [3.78, 4.19, 40.34], [2.77, 5.91, 38.51], [3.78, 4.18, 36.7], [5.76, 4.19, 62.06], [0.77, 2.47, 60.23], [5.76, 4.18, 58.39], [0.78, 2.48, 54.86], [5.76, 4.19, 53.02], [0.78, 2.48, 51.19], [5.76, 4.19, 47.55], [0.78, 2.48, 45.72], [5.76, 4.19, 43.88], [0.78, 2.49, 40.35], [5.77, 4.19, 38.51], [0.78, 2.48, 36.66], [2.77, 9.32, 62.06], [3.77, 7.61, 60.23], [2.77, 9.32, 58.39], [3.77, 7.61, 54.86], [2.77, 9.32, 53.02], [3.77, 7.61, 51.19], [2.77, 9.32, 47.55], [3.77, 7.61, 45.72], [2.77, 9.32, 43.88], [3.77, 7.61, 40.35], [2.77, 9.32, 38.52], [3.77, 7.62, 36.67], [5.76, 7.61, 62.06], [0.77, 5.9, 60.23], [5.76, 7.61, 58.39], [0.78, 5.9, 54.86], [5.76, 7.61, 53.02], [0.78, 5.9, 51.19], [5.76, 7.61, 47.55], [0.78, 5.9, 45.72], [5.76, 7.61, 43.88], [0.78, 5.91, 40.34], [5.76, 7.62, 38.51], [0.78, 5.92, 36.7], [5.76, 11.03, 62.06], [0.77, 9.32, 60.23], [5.76, 11.03, 58.39], [0.78, 9.32, 54.86], [5.76, 11.03, 53.02], [0.78, 9.32, 51.19], [5.76, 11.03, 47.55], [0.78, 9.32, 45.72], [5.76, 11.03, 43.88], [0.78, 9.33, 40.35], [5.76, 11.03, 38.51], [0.78, 9.33, 36.67]], "largest_force_eV_per_A": 0.07}, "notes_on_the_results": {"warnings": ["Alone, the slab of NbO₂ has states deep in its gap, as a face that isn't fully reconstructed does. Its bare levels, the dipole and the work may therefore be far from a real surface's, and so may the line-up where the crystals hardly bond.", "The joined cell has next to no gap in r²SCAN, so the offsets depend on how the states there are filled."]}, "run_times": ["structure search with the learned potential PET-MAD and D3 (288 atoms): 877 s on 16 vCPUs (AMD EPYC).", "r²SCAN+rVV10 potentials and edges of a bulk crystal in our DFT code, 2 runs (6 to 48 atoms): 4 to 22 s each on 16 vCPUs (AMD EPYC).", "HSE06 band edges of a bulk crystal in our DFT code (48 atoms): 22 s on 60 vCPUs (AMD EPYC).", "HSE06 band edges of a bulk crystal in our DFT code (6 atoms): 31 s on 16 vCPUs (Intel Xeon).", "r²SCAN+rVV10 relaxation of a slab in our DFT code, 2 runs (288 atoms): 2,052 to 3,879 s each on 60 vCPUs (AMD EPYC, Intel Xeon).", "r²SCAN+rVV10 single point of a slab in our DFT code, 2 runs (288 atoms): 304 to 333 s each on 60 vCPUs (Intel Xeon).", "r²SCAN+rVV10 relaxation of a slab in our DFT code, 3 runs (96 to 192 atoms): 110 to 1,501 s each on 16 vCPUs (AMD EPYC).", "r²SCAN+rVV10 single point of a slab in our DFT code, 3 runs (96 to 192 atoms): 109 to 159 s each on 16 vCPUs (AMD EPYC)."]}